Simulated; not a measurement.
{"formula": "RaPb3F8", "space_group": "I4/mmm", "property": "effective masses", "method": {"name": "r²SCAN without spin–orbit coupling or phonons, as the bare bands' conductivity masses, averaged over each edge's carriers at 300 K", "program": "The DFT code and BoltzTraP2 26.3.1"}, "notes": ["A carrier's mass is the harmonic mean over directions.", "The distance to the next band is the least at one k-point, among the states within 0.1 eV of the edge.", "Spin–orbit coupling on its heavy atoms can change the masses markedly.", "Coordinates of k are in the reciprocal axes of the conventional cell.", "The remaining notes are on the crystal's structure and ground state.", "Nearly all the compounds of Ra from which the hull is built are copies of like elements' compounds, so a missing competing phase is likelier than usual.", "Without spin–orbit coupling, the gap in r²SCAN of a halide of Tl or Pb is typically about 10% too narrow.", "With spin–orbit coupling a gap in r²SCAN is usually too narrow, so it needn't be nearer the real one than the gap without."], "caution": "Some of these results are doubtful; see the notes after them.", "values": {"electron_mass_mₑ": 1.6, "electron_masses_by_direction_mₑ": {"in the ab plane": 2.7, "along c": 0.86}, "electron_density_of_states_mass_mₑ": 1.7, "effective_density_of_conduction_states_at_300_K_per_cm3": 5.8e+19, "conduction_bottom_at": "zone-boundary point k = (0, 0, 1)", "distance_to_the_next_conduction_band_eV": 0.67, "hole_mass_mₑ": 5.8, "hole_masses_by_direction_mₑ": {"in the ab plane": 6.2, "along c": 5.2}, "hole_density_of_states_mass_mₑ": 16, "effective_density_of_valence_states_at_300_K_per_cm3": 1.7e+21, "valence_top_at": "Γ", "distance_to_the_next_valence_band_eV": 0.0}, "structure": {"cell": {"a": 6.042, "c": 12.045}, "sites": [["Ra", "2a", 0, 0, 0], ["Pb", "2b", 0, 0, 0.5], ["Pb", "4d", 0, 0.5, 0.25], ["F", "16m", 0.2398, 0.2398, 0.3704]], "relaxed_in": "r²SCAN", "starting_structure": "a guess, made by putting other elements into another crystal's structure, with its cell estimated from like compounds, by learned potentials and a fit to DFT's volumes"}, "ground_state": {"method": "r²SCAN", "program": "dft", "energy_above_hull_meV_per_atom": 12, "magnetic_order": "none"}, "notes_on_the_results": {"on_the_method": {"known_error": "We have no test on bands as narrow as its holes', whose masses depend strongly on the functional, and whose real carriers often hop as small polarons."}}, "run_times": {"this_property": ["r²SCAN single point with band energies (12 atoms, 75 k-points, bands at 30 k-points): 21 s on 4 vCPUs (Intel Xeon).", "r²SCAN single point with band energies, 4 runs (12 atoms, 75 k-points): from 10 s to 20 s (both of those: bands at 320 k-points) on 16 vCPUs, summing to 64 s.", "BoltzTraP2, band interpolation and Boltzmann transport (12 atoms, 4 bands, 427 irreducible k-points): 3 s on 4 vCPUs (AMD EPYC).", "Together these used 19 vCPU-minutes."]}}